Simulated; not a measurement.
{"formula": "Sr3In2(SeO3)6", "space_group": "R-3c", "property": "band gap", "method": {"name": "HSE06, without phonons or spin–orbit coupling, but for the values that name the coupling", "program": "dft", "known_error": "In our tests on crystals other than halides to which it gave 4 to 6 eV, HSE06 missed 14 measured band gaps by 0.4 eV on average, nearly always too narrow, and 28 edges of absorption by as much, either way."}, "notes": ["HSE06's band edges were sought on its k-mesh, at points where the ground state's bands lie at or near their edges, and where its own levels pointed to a narrower gap. So a place that symmetry doesn't fix is usually taken from those bands, and is only rough.", "Coordinates of k are in the reciprocal axes of the conventional cell."], "values": {"band_gap_eV": 5.33, "gap_type": "indirect", "valence_top_at": "Γ", "conduction_bottom_at": "zone-boundary point k = (0, 0, 1.5)", "least_direct_gap_eV": 5.38, "least_direct_gap_at": "near k = (0, 0, 0.94)", "band_gap_with_spin_orbit_eV": 5.33}, "structure": {"cell": {"a": 8.906, "c": 41.108}, "sites": [["Sr", "18e", 0.4134, 0, 0.25], ["In", "6a", 0, 0, 0.25], ["In", "6b", 0, 0, 0], ["Se", "36f", 0.0075, 0.2927, 0.803], ["O", "36f", 0.0526, 0.2112, 0.0321], ["O", "36f", 0.0669, 0.2429, 0.3903], ["O", "36f", 0.1013, 0.2236, 0.2179]], "relaxed_in": "r²SCAN", "starting_structure": "a guess, made by putting other elements into another crystal's structure, and relaxing or resizing it with learned potentials"}, "ground_state": {"method": "r²SCAN", "program": "dft", "energy_above_hull_meV_per_atom": 0, "band_gap_eV": 4.35, "magnetic_order": "none"}, "notes_on_the_results": {"notes": ["At their nearest, the two edges' k-points lie 0.23 Å⁻¹ apart.", "Spin–orbit coupling doesn't change the gap in r²SCAN on this structure, and so is taken not to change HSE06's."]}, "run_times": {"this_property": ["HSE06 single point with band energies (58 atoms, 4 k-points, bands at 3 k-points): 55 s on 32 vCPUs (Intel Xeon).", "r²SCAN+SOC single point with band energies (58 atoms, 16 k-points, with a search for the band edges over many further k-points): 57 s on 16 vCPUs (AMD EPYC).", "Together these used 45 vCPU-minutes.", "Of these, the runs added for a study of the band edges with spin–orbit coupling (methods run: r²SCAN+SOC) used 15 vCPU-minutes.", "A calculation may also rest on runs that weren't added for it."]}}